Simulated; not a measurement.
{"material": "P4mm PbTiO₃(100) on P2₁/c SrNb₂O₆(011)", "family": "junctions of semiconductors and insulators", "design": {"substrate": "SrNb2O6", "film": "PbTiO3", "fit": 1}, "method": "One abrupt interface between two stoichiometric slabs in vacuum, at 0 K, with the film strained to the substrate. Indices are on the axes of each space group's standard setting. Each crystal was relaxed beforehand in r²SCAN+rVV10 in VASP. The learned potential PET-MAD ranked its faces and endings, and with D3 chose the arrangement, and but for magnetic metals and some other magnets set the film's thinning and inner displacements and each slab's far face, which DFT holds as they are. r²SCAN+rVV10 in our DFT code (PAW, 480 eV, dipole correction) relaxed up to 6 Å on each side of the interface, and the same atoms of each slab alone, for up to three pairs of endings. The values are those of the pair with the highest work of separation less the cost of its two cuts, which is the potential's less what the bare slabs gain in DFT. Band edges are those of the unstrained bulk crystals in HSE06, plus any spin–orbit shift from r²SCAN in VASP, lined up by the atoms' potentials in each slab's middle, and followed to the interface along any field there.", "check_against_measurements": {"summary": "The valence offsets were compared with published measurements on 103 pairs, whatever face was measured, and the conduction offsets on 40, many of them derived from measured gaps. They were 0.91 and 0.93 eV off (root mean square). Half of the valence offsets were within 0.38 eV, but 19 missed by over 1 eV, and the worst by 3.9 eV. Sorted afterwards, those with a face that is said to be made neutral by a partly filled plane, or with a warning of a field, did no better than predicting no change, and those with a gap of over 6 eV were about 1.2 eV off. The work and the dipole are unchecked. About a fifth of the library was added after this comparison: most of its magnets, ordered alloys and semimetals, every crystal of over 24 atoms, and those with Pr, Nd or a noble gas.", "properties": {"valence offset": {"bar": "missed, with a mean error in a change of 0.92 eV, against a bar of 0.35 and 1.76 for predicting no change", "least_change_taken_as_resolved": "0.95 eV"}, "conduction offset": {"bar": "missed, with a mean error in a change of 0.70 eV, against a bar of 0.35 and 1.42 for predicting no change", "least_change_taken_as_resolved": "0.95 eV"}}}, "warnings": ["Only those faces of SrNb₂O₆ that have small cells were tried, so it may have one of lower energy.", "Nothing tests how far the two crystals would react in time, or whether this interface could be grown. Other faces, endings or oxygen contents can give very different values."], "caution": "Some of these results are doubtful; see the notes after them.", "substrate": {"formula": "SrNb2O6", "space_group": "P2_1/c", "lattice_lengths_A": [7.688, 5.586, 11.003], "face": "(011)", "cells_in_the_ending": 1, "outer_planes_before_relaxing": "Sr, SrO₂ at 0.4 Å, O₃ at 1.2 Å, Nb₂O₅ at 1.6 Å (the cut goes through a plane of Sr₂, and leaves it partly filled, with Sr)", "on_the_relaxed_bare_face": "each element's outermost atom lies at a depth of 0.0 Å for Sr, 0.0 Å for O and 1.3 Å for Nb", "hse06_gap_eV": 4.51, "r2scan_rvv10_gap_without_spin_orbit_coupling_eV": 3.51, "spin_orbit_coupling_included": true, "bare_ionisation_energy_eV": 6.23, "bare_electron_affinity_eV": 1.72}, "film": {"formula": "PbTiO3", "space_group": "P4mm", "lattice_lengths_A": [3.895, 3.895, 4.133], "face": "(100)", "cells_in_the_ending": 1, "outer_planes_before_relaxing": "TiO₂, PbO at 1.9 Å", "on_the_relaxed_bare_face": "each element's outermost atom lies at a depth of 0.0 Å for O, 0.2 Å for Ti and 1.9 Å for Pb", "note": "The lattice lengths are the unstrained crystal's, and the bare levels the strained film's.", "hse06_gap_eV": 2.86, "r2scan_rvv10_gap_without_spin_orbit_coupling_eV": 2.0, "spin_orbit_coupling_included": true, "bare_ionisation_energy_eV": 6.14, "bare_electron_affinity_eV": 3.28}, "fit": "6 cells of PbTiO₃(100) on 1 of SrNb₂O₆(011), with [010] along [100], in 94.9 Å² and 294 atoms; the film is strained by −0.4% and −1.4% in the plane and +1.1% along its normal", "values": {"valence_offset_eV": 1.27, "conduction_offset_eV": -0.38, "work_of_separation_J_per_m2": 1.21, "shortest_distance_across_A": 1.89, "interface_dipole_eV": 1.19, "alignment": "straddling (type I), with the lower conduction edge in PbTiO₃ and the higher valence edge in PbTiO₃"}, "standard_errors": {}, "definitions": {"valence_offset_eV": "The film's valence edge less the substrate's.", "conduction_offset_eV": "The film's conduction edge less the substrate's.", "work_of_separation_J_per_m2": "The energy to part the interface into two relaxed slabs, with the film still strained.", "shortest_distance_across_A": "The shortest distance between an atom of the substrate and one of the film.", "interface_dipole_eV": "How far joining raises the film's levels against the substrate's, from where a common vacuum level puts them."}, "search": ["the learned potential PET-MAD, with D3's dispersion, relaxed 64 placings of 4 pairs of endings, and has a work of separation of 1.29 J/m² for this one", "SrNb₂O₆ ends, before relaxing and in one cell of its face, in Sr, SrO₂ at 0.4 Å, O₃ at 1.2 Å, Nb₂O₅ at 1.6 Å (the cut goes through a plane of Sr₂, and leaves it partly filled, with Sr)", "PbTiO₃ ends, before relaxing and in one cell of its face, in TiO₂, PbO at 1.9 Å"], "other_endings": ["in the same DFT with SrNb₂O₆ ending in another arrangement of the same planes, which ranks 0.19 J/m² behind: valence offset +2.12 eV, conduction offset +0.47 eV, dipole +1.89 eV and work of separation 0.98 J/m², with a bare ionisation energy of 6.38 eV for SrNb₂O₆ and Ti–O nearest across (its joined cell's furthest atom, of O, moved 0.58 Å; less sure, for the start of a reaction or of mixing)", "in the same DFT with SrNb₂O₆ ending in another arrangement of the same planes and PbTiO₃ ending in PbO, TiO₂ at 1.9 Å, which ranks 0.59 J/m² behind: valence offset +1.82 eV, conduction offset +0.16 eV, dipole +0.51 eV and work of separation 0.58 J/m², with a bare ionisation energy of 6.38 eV for SrNb₂O₆, a bare ionisation energy of 5.08 eV for PbTiO₃ and Pb–O nearest across (its joined cell's furthest atom, of O, moved 0.52 Å)"], "bonding": "shortest distance across 1.89 Å (Ti–O, the film's atom first); contacts within 1.17 times their covalent radii and 0.7 Å of both atoms' shortest: Ti–O 6.3 per nm² at 1.89–2.56 Å, O–Nb 2.1 per nm² at 2.06–2.07 Å, O–Sr 7.4 per nm² at 2.44–2.88 Å", "structure": {"cell_A": [[7.688, 0.0, 0.0], [0.068, 12.339, 0.0], [0.0, 0.0, 51.84]], "symbols": "Sr O Sr O O O O O O O Nb Nb O O Nb O Nb O O Nb O Nb O O Nb Nb O O O O O O O Sr O Sr Sr O Sr O O O O O O O Nb Nb O O Nb O Nb O O Nb O Nb O O Nb Nb O O O O O O O Sr O Sr Sr O Sr O O O O O O O Nb Nb O O Nb O Nb O O Nb O Nb O O Nb Nb O O O O O O O Sr O Sr Sr O Sr O O O O O O O Nb Nb O O Nb O Nb O O Nb O Nb O O Nb Nb O O O O O O O Sr O Sr Pb O Ti O O Pb O Ti O O Pb O Ti O O Pb O Ti O O Pb O Ti O O Pb O Ti O O Pb O Ti O O Pb O Ti O O Pb O Ti O O Pb O Ti O O Pb O Ti O O Pb O Ti O O Pb O Ti O O Pb O Ti O O Pb O Ti O O Pb O Ti O O Pb O Ti O O Pb O Ti O O Pb O Ti O O Pb O Ti O O Pb O Ti O O Pb O Ti O O Pb O Ti O O Pb O Ti O O Pb O Ti O O Pb O Ti O O Pb O Ti O O Pb O Ti O O Pb O Ti O O Pb O Ti O O", "substrate_atoms": 144, "positions_from_the_learned_potential_A": [[5.85, 2.68, 6.78], [3.55, 5.99, 6.83], [2.01, 7.87, 7.03], [0.46, 6.0, 6.84], [2.01, 10.56, 7.37], [3.73, 3.17, 7.7], [0.28, 3.16, 7.7], [4.09, 8.85, 8.0], [7.63, 8.85, 7.99], [5.85, 4.81, 8.08], [3.85, 10.94, 8.11], [0.13, 10.93, 8.1], [0.28, 0.42, 8.08], [3.63, 0.42, 8.1], [0.15, 4.99, 8.27], [5.85, 11.01, 7.81], [3.85, 4.99, 8.26], [5.82, 1.79, 8.93], [2.0, 5.1, 9.0], [3.98, 2.01, 9.48], [2.0, 8.2, 9.59], [0.13, 2.01, 9.49], [4.33, 6.47, 9.71], [7.38, 6.47, 9.72], [0.08, 8.27, 9.81], [4.06, 8.28, 9.82], [2.0, 2.02, 9.8], [0.32, 10.61, 9.89], [3.69, 10.61, 9.9], [7.53, 3.7, 10.22], [4.15, 3.71, 10.23], [5.86, 8.84, 10.23], [7.38, 0.97, 11.05], [5.86, 11.29, 11.12], [4.26, 0.98, 11.07], [5.85, 5.15, 11.39], [1.99, 4.25, 11.42], [3.56, 8.54, 11.78], [2.01, 10.64, 11.82], [0.42, 8.55, 11.79], [1.95, 0.75, 12.55], [3.65, 5.72, 12.68], [0.33, 5.72, 12.69], [4.2, 11.38, 12.94], [7.53, 11.38, 12.95], [5.83, 7.37, 13.01], [3.71, 1.16, 13.02], [7.64, 1.19, 13.05], [0.43, 3.02, 13.14], [3.5, 3.03, 13.17], [7.68, 7.5, 13.32], [5.8, 1.37, 13.34], [3.75, 7.51, 13.37], [5.84, 4.39, 13.84], [1.98, 7.64, 13.97], [4.08, 4.53, 14.45], [2.03, 10.66, 14.47], [0.15, 4.53, 14.49], [4.32, 9.01, 14.64], [7.39, 9.01, 14.67], [0.18, 10.84, 14.76], [4.11, 10.87, 14.79], [1.99, 4.66, 14.8], [0.3, 0.66, 14.87], [3.62, 0.66, 14.87], [7.49, 6.31, 15.13], [4.17, 6.32, 15.13], [5.88, 11.28, 15.26], [7.36, 3.52, 16.02], [5.8, 1.4, 16.03], [4.29, 3.55, 16.04], [5.84, 7.75, 16.38], [1.99, 6.81, 16.41], [3.54, 11.02, 16.75], [1.95, 0.82, 16.76], [0.46, 11.04, 16.77], [1.95, 3.28, 17.53], [3.65, 8.24, 17.66], [0.33, 8.25, 17.67], [4.14, 1.57, 17.92], [7.46, 1.57, 17.93], [5.83, 9.9, 17.99], [3.71, 3.69, 18.0], [7.64, 3.72, 18.03], [0.43, 5.55, 18.12], [3.5, 5.56, 18.15], [7.68, 10.03, 18.3], [5.8, 3.9, 18.32], [3.75, 10.04, 18.35], [5.84, 6.92, 18.82], [1.98, 10.17, 18.95], [4.08, 7.06, 19.43], [1.96, 0.85, 19.45], [0.15, 7.06, 19.47], [4.32, 11.53, 19.62], [7.39, 11.54, 19.65], [0.11, 1.03, 19.74], [4.04, 1.06, 19.77], [1.99, 7.19, 19.78], [0.3, 3.19, 19.85], [3.62, 3.19, 19.85], [7.49, 8.84, 20.11], [4.17, 8.85, 20.11], [5.81, 1.47, 20.24], [7.42, 6.01, 21.03], [5.81, 3.88, 21.05], [4.24, 6.04, 21.03], [5.83, 10.36, 21.15], [1.99, 9.38, 21.31], [3.51, 1.31, 21.7], [1.96, 3.3, 21.78], [0.36, 1.31, 21.74], [1.96, 5.7, 22.68], [3.78, 11.01, 22.4], [0.15, 11.03, 22.43], [4.12, 4.03, 23.03], [7.52, 4.03, 23.05], [5.75, 0.74, 23.17], [3.76, 6.11, 23.06], [7.69, 6.14, 23.05], [0.42, 7.98, 22.99], [3.54, 7.99, 23.0], [7.59, 0.44, 23.39], [5.82, 6.34, 23.23], [3.78, 0.4, 23.37], [5.83, 9.37, 23.52], [1.93, 0.53, 23.76], [3.99, 9.72, 23.98], [1.99, 3.52, 24.62], [0.07, 9.73, 23.98], [3.93, 1.67, 25.19], [7.64, 1.68, 25.17], [0.18, 3.62, 24.92], [4.06, 3.59, 24.93], [1.99, 9.87, 24.07], [0.12, 5.72, 25.03], [3.8, 5.73, 25.02], [7.48, 11.44, 24.82], [4.2, 11.43, 24.8], [5.84, 3.76, 25.14], [7.56, 9.01, 25.71], [5.79, 7.25, 25.6], [4.04, 9.01, 25.71], [1.99, 11.65, 25.92], [5.74, 2.96, 45.06], [3.87, 5.67, 45.06], [3.86, 5.32, 43.2], [3.86, 3.55, 43.19], [5.79, 5.69, 43.16], [5.76, 3.11, 41.16], [3.87, 5.65, 41.18], [3.86, 5.33, 39.23], [3.86, 3.57, 39.23], [5.79, 5.67, 39.23], [5.77, 3.11, 37.26], [3.87, 5.65, 37.26], [3.86, 5.33, 35.29], [3.86, 3.57, 35.29], [5.79, 5.67, 35.29], [5.77, 3.11, 33.32], [3.87, 5.65, 33.32], [3.86, 5.28, 31.39], [3.85, 3.53, 31.44], [5.79, 5.61, 31.4], [5.76, 3.17, 29.33], [3.87, 5.42, 29.4], [3.75, 5.47, 27.54], [3.77, 3.71, 27.0], [5.82, 5.64, 27.43], [5.77, 7.07, 45.06], [3.89, 9.78, 45.06], [3.88, 9.43, 43.2], [3.89, 7.66, 43.19], [5.81, 9.81, 43.16], [5.78, 7.23, 41.16], [3.89, 9.77, 41.18], [3.89, 9.44, 39.23], [3.88, 7.68, 39.23], [5.81, 9.79, 39.23], [5.79, 7.22, 37.26], [3.89, 9.76, 37.26], [3.89, 9.44, 35.29], [3.88, 7.68, 35.29], [5.81, 9.79, 35.29], [5.79, 7.22, 33.32], [3.89, 9.76, 33.32], [3.9, 9.45, 31.37], [3.87, 7.66, 31.34], [5.81, 9.74, 31.39], [5.78, 7.26, 29.47], [3.82, 9.76, 29.47], [3.89, 9.29, 27.57], [3.94, 7.51, 27.75], [5.81, 9.6, 27.69], [5.79, 11.18, 45.06], [3.85, 1.56, 45.06], [3.84, 1.21, 43.2], [3.91, 11.77, 43.19], [5.77, 1.58, 43.16], [5.8, 11.34, 41.16], [3.85, 1.54, 41.18], [3.84, 1.21, 39.23], [3.9, 11.8, 39.23], [5.76, 1.56, 39.23], [5.81, 11.34, 37.26], [3.85, 1.54, 37.26], [3.84, 1.21, 35.29], [3.9, 11.8, 35.29], [5.76, 1.56, 35.29], [5.81, 11.34, 33.32], [3.85, 1.54, 33.32], [3.84, 1.26, 31.33], [3.9, 11.83, 31.34], [5.77, 1.59, 31.32], [5.82, 11.45, 29.17], [3.85, 1.67, 29.32], [3.89, 1.32, 27.31], [3.96, 11.9, 27.48], [5.77, 1.67, 27.44], [1.9, 2.96, 45.06], [7.71, 5.67, 45.06], [7.7, 5.32, 43.2], [0.02, 3.55, 43.19], [1.95, 5.69, 43.16], [1.91, 3.11, 41.16], [7.72, 5.65, 41.18], [7.71, 5.33, 39.23], [7.7, 3.57, 39.23], [1.94, 5.67, 39.23], [1.93, 3.11, 37.26], [7.71, 5.65, 37.26], [7.71, 5.33, 35.29], [7.7, 3.57, 35.29], [1.94, 5.67, 35.29], [1.93, 3.11, 33.32], [7.71, 5.65, 33.32], [7.71, 5.27, 31.4], [7.71, 3.53, 31.44], [1.94, 5.63, 31.38], [1.92, 3.1, 29.23], [7.72, 5.4, 29.41], [7.71, 5.46, 27.55], [0.16, 3.69, 27.01], [1.95, 5.73, 27.5], [1.92, 7.07, 45.06], [7.74, 9.78, 45.06], [7.72, 9.43, 43.2], [0.04, 7.66, 43.19], [1.97, 9.81, 43.16], [1.94, 7.23, 41.16], [7.74, 9.77, 41.18], [7.73, 9.44, 39.23], [7.72, 7.68, 39.23], [1.96, 9.79, 39.23], [1.95, 7.22, 37.26], [7.74, 9.76, 37.26], [7.73, 9.44, 35.29], [7.72, 7.68, 35.29], [1.96, 9.79, 35.29], [1.95, 7.22, 33.32], [7.74, 9.76, 33.32], [7.71, 9.45, 31.36], [0.05, 7.66, 31.34], [1.97, 9.79, 31.42], [1.94, 7.29, 29.5], [0.11, 9.77, 29.47], [7.73, 9.29, 27.56], [7.68, 7.52, 27.77], [1.97, 9.69, 27.5], [1.95, 11.18, 45.06], [7.69, 1.56, 45.06], [7.68, 1.21, 43.2], [0.07, 11.77, 43.19], [1.92, 1.58, 43.16], [1.96, 11.34, 41.16], [7.69, 1.54, 41.18], [7.68, 1.21, 39.23], [7.74, 11.8, 39.23], [1.92, 1.56, 39.23], [1.97, 11.34, 37.26], [7.69, 1.54, 37.26], [7.68, 1.21, 35.29], [7.74, 11.8, 35.29], [1.92, 1.56, 35.29], [1.97, 11.34, 33.32], [7.69, 1.54, 33.32], [7.68, 1.27, 31.32], [0.07, 11.84, 31.34], [1.92, 1.57, 31.31], [1.96, 11.39, 29.46], [7.69, 1.67, 29.32], [7.62, 1.33, 27.31], [7.71, 11.91, 27.49], [1.93, 1.49, 27.33]], "relaxed_positions_A": [[5.85, 2.68, 6.78], [3.55, 5.99, 6.83], [2.01, 7.87, 7.03], [0.46, 6.0, 6.84], [2.01, 10.56, 7.37], [3.73, 3.17, 7.7], [0.28, 3.16, 7.7], [4.09, 8.85, 8.0], [7.63, 8.85, 7.99], [5.85, 4.81, 8.08], [3.85, 10.94, 8.11], [0.13, 10.93, 8.1], [0.28, 0.42, 8.08], [3.63, 0.42, 8.1], [0.15, 4.99, 8.27], [5.85, 11.01, 7.81], [3.85, 4.99, 8.26], [5.82, 1.79, 8.93], [2.0, 5.1, 9.0], [3.98, 2.01, 9.48], [2.0, 8.2, 9.59], [0.13, 2.01, 9.49], [4.33, 6.47, 9.71], [7.38, 6.47, 9.72], [0.08, 8.27, 9.81], [4.06, 8.28, 9.82], [2.0, 2.02, 9.8], [0.32, 10.61, 9.89], [3.69, 10.61, 9.9], [7.53, 3.7, 10.22], [4.15, 3.71, 10.23], [5.86, 8.84, 10.23], [7.38, 0.97, 11.05], [5.86, 11.29, 11.12], [4.26, 0.98, 11.07], [5.85, 5.15, 11.39], [1.99, 4.25, 11.42], [3.56, 8.54, 11.78], [2.01, 10.64, 11.82], [0.42, 8.55, 11.79], [1.95, 0.75, 12.55], [3.65, 5.72, 12.68], [0.33, 5.72, 12.69], [4.2, 11.38, 12.94], [7.53, 11.38, 12.95], [5.83, 7.37, 13.01], [3.71, 1.16, 13.02], [7.64, 1.19, 13.05], [0.43, 3.02, 13.14], [3.5, 3.03, 13.17], [7.68, 7.5, 13.32], [5.8, 1.37, 13.34], [3.75, 7.51, 13.37], [5.84, 4.39, 13.84], [1.98, 7.64, 13.97], [4.08, 4.53, 14.45], [2.03, 10.66, 14.47], [0.15, 4.53, 14.49], [4.32, 9.01, 14.64], [7.39, 9.01, 14.67], [0.18, 10.84, 14.76], [4.11, 10.87, 14.79], [1.99, 4.66, 14.8], [0.3, 0.66, 14.87], [3.62, 0.66, 14.87], [7.49, 6.31, 15.13], [4.17, 6.32, 15.13], [5.88, 11.28, 15.26], [7.36, 3.52, 16.02], [5.8, 1.4, 16.03], [4.29, 3.55, 16.04], [5.84, 7.75, 16.38], [1.99, 6.81, 16.41], [3.54, 11.02, 16.75], [1.95, 0.82, 16.76], [0.46, 11.04, 16.77], [1.95, 3.28, 17.53], [3.65, 8.24, 17.66], [0.33, 8.25, 17.67], [4.14, 1.57, 17.92], [7.46, 1.57, 17.93], [5.83, 9.9, 17.99], [3.71, 3.69, 18.0], [7.64, 3.72, 18.03], [0.43, 5.55, 18.12], [3.5, 5.56, 18.15], [7.68, 10.03, 18.3], [5.8, 3.9, 18.32], [3.75, 10.04, 18.35], [5.84, 6.92, 18.82], [1.98, 10.17, 18.95], [4.08, 7.06, 19.43], [1.96, 0.85, 19.45], [0.15, 7.06, 19.47], [4.32, 11.53, 19.62], [7.39, 11.54, 19.65], [0.11, 1.03, 19.74], [4.04, 1.06, 19.77], [1.99, 7.19, 19.78], [0.3, 3.19, 19.85], [3.62, 3.19, 19.85], [7.49, 8.84, 20.11], [4.17, 8.85, 20.11], [5.81, 1.47, 20.24], [7.42, 6.01, 21.02], [5.81, 3.87, 21.08], [4.24, 6.04, 21.03], [5.83, 10.35, 21.15], [1.99, 9.39, 21.31], [3.51, 1.31, 21.7], [1.96, 3.33, 21.77], [0.37, 1.32, 21.73], [1.96, 5.73, 22.67], [3.79, 11.01, 22.4], [0.14, 11.03, 22.43], [4.12, 4.05, 23.04], [7.52, 4.05, 23.05], [5.75, 0.75, 23.16], [3.76, 6.12, 23.06], [7.69, 6.14, 23.06], [0.42, 8.0, 22.98], [3.54, 8.0, 23.0], [7.59, 0.45, 23.4], [5.82, 6.37, 23.24], [3.78, 0.41, 23.38], [5.83, 9.38, 23.52], [1.93, 0.53, 23.76], [3.98, 9.72, 23.99], [2.0, 3.53, 24.62], [0.07, 9.73, 23.99], [3.94, 1.68, 25.18], [7.64, 1.7, 25.15], [0.19, 3.63, 24.94], [4.06, 3.61, 24.96], [1.98, 9.88, 24.08], [0.13, 5.74, 25.03], [3.81, 5.75, 25.01], [7.49, 11.46, 24.82], [4.19, 11.45, 24.81], [5.85, 3.76, 25.13], [7.56, 9.03, 25.71], [5.8, 7.27, 25.61], [4.05, 9.03, 25.71], [1.99, 11.67, 25.93], [5.74, 2.96, 45.07], [3.87, 5.68, 45.07], [3.86, 5.33, 43.21], [3.86, 3.55, 43.2], [5.79, 5.7, 43.18], [5.76, 3.12, 41.18], [3.87, 5.66, 41.19], [3.86, 5.33, 39.24], [3.85, 3.58, 39.25], [5.79, 5.68, 39.24], [5.77, 3.12, 37.28], [3.87, 5.66, 37.28], [3.86, 5.33, 35.3], [3.85, 3.58, 35.31], [5.79, 5.68, 35.3], [5.77, 3.12, 33.34], [3.87, 5.66, 33.33], [3.86, 5.29, 31.41], [3.85, 3.53, 31.44], [5.79, 5.62, 31.41], [5.75, 3.18, 29.34], [3.88, 5.42, 29.41], [3.76, 5.5, 27.55], [3.77, 3.72, 27.0], [5.82, 5.64, 27.43], [5.77, 7.08, 45.07], [3.89, 9.79, 45.07], [3.88, 9.44, 43.21], [3.89, 7.67, 43.2], [5.81, 9.82, 43.18], [5.78, 7.23, 41.18], [3.89, 9.77, 41.19], [3.88, 9.45, 39.24], [3.88, 7.69, 39.25], [5.81, 9.79, 39.24], [5.79, 7.23, 37.28], [3.89, 9.77, 37.28], [3.88, 9.45, 35.3], [3.88, 7.69, 35.31], [5.81, 9.79, 35.3], [5.79, 7.23, 33.34], [3.89, 9.77, 33.33], [3.9, 9.47, 31.38], [3.87, 7.67, 31.34], [5.81, 9.75, 31.39], [5.78, 7.29, 29.5], [3.83, 9.78, 29.48], [3.88, 9.31, 27.58], [3.94, 7.53, 27.76], [5.81, 9.61, 27.71], [5.79, 11.19, 45.07], [3.85, 1.57, 45.07], [3.83, 1.22, 43.21], [3.91, 11.78, 43.2], [5.77, 1.59, 43.18], [5.8, 11.35, 41.18], [3.85, 1.55, 41.19], [3.84, 1.22, 39.24], [3.9, 11.81, 39.25], [5.76, 1.57, 39.24], [5.81, 11.34, 37.28], [3.85, 1.55, 37.28], [3.84, 1.22, 35.3], [3.9, 11.81, 35.31], [5.76, 1.57, 35.3], [5.81, 11.34, 33.34], [3.85, 1.55, 33.33], [3.84, 1.27, 31.35], [3.9, 11.84, 31.35], [5.77, 1.59, 31.32], [5.82, 11.45, 29.2], [3.85, 1.67, 29.32], [3.89, 1.32, 27.33], [3.95, 11.9, 27.49], [5.77, 1.66, 27.45], [1.9, 2.96, 45.07], [7.71, 5.68, 45.07], [7.7, 5.33, 43.21], [0.02, 3.55, 43.2], [1.94, 5.7, 43.18], [1.91, 3.12, 41.18], [7.72, 5.66, 41.19], [7.71, 5.33, 39.24], [7.7, 3.58, 39.25], [1.94, 5.68, 39.24], [1.92, 3.12, 37.28], [7.71, 5.66, 37.28], [7.71, 5.33, 35.3], [7.7, 3.58, 35.31], [1.94, 5.68, 35.3], [1.92, 3.12, 33.34], [7.71, 5.66, 33.33], [7.71, 5.28, 31.41], [7.7, 3.53, 31.44], [1.94, 5.64, 31.39], [1.92, 3.11, 29.25], [7.71, 5.41, 29.41], [7.72, 5.48, 27.57], [0.16, 3.71, 27.0], [1.95, 5.75, 27.53], [1.92, 7.08, 45.07], [7.73, 9.79, 45.07], [7.72, 9.44, 43.21], [0.04, 7.67, 43.2], [1.97, 9.82, 43.18], [1.94, 7.23, 41.18], [7.74, 9.77, 41.19], [7.73, 9.45, 39.24], [7.72, 7.69, 39.25], [1.96, 9.79, 39.24], [1.95, 7.23, 37.28], [7.73, 9.77, 37.28], [7.73, 9.45, 35.3], [7.72, 7.69, 35.31], [1.96, 9.79, 35.3], [1.95, 7.23, 33.34], [7.73, 9.77, 33.33], [7.72, 9.47, 31.38], [0.04, 7.67, 31.34], [1.97, 9.79, 31.43], [1.94, 7.32, 29.52], [0.12, 9.78, 29.48], [7.73, 9.3, 27.57], [7.68, 7.53, 27.77], [1.97, 9.72, 27.5], [1.95, 11.19, 45.07], [7.69, 1.57, 45.07], [7.68, 1.22, 43.21], [0.07, 11.78, 43.2], [1.92, 1.59, 43.18], [1.96, 11.35, 41.18], [7.69, 1.55, 41.19], [7.68, 1.22, 39.24], [7.74, 11.81, 39.25], [1.92, 1.57, 39.24], [1.97, 11.34, 37.28], [7.69, 1.55, 37.28], [7.68, 1.22, 35.3], [7.74, 11.81, 35.31], [1.92, 1.57, 35.3], [1.97, 11.34, 33.34], [7.69, 1.55, 33.33], [7.68, 1.27, 31.35], [0.07, 11.84, 31.35], [1.92, 1.57, 31.32], [1.96, 11.41, 29.46], [7.7, 1.68, 29.32], [7.62, 1.33, 27.34], [7.71, 11.91, 27.49], [1.93, 1.49, 27.33]], "largest_force_eV_per_A": 0.063}, "notes_on_the_results": {"warnings": ["SrNb₂O₆'s bare levels, and so the dipole, are those of its partly filled plane, and may be far from a real surface's. So may the line-up, where the crystals hardly bond."]}, "run_times": ["structure search with the learned potential PET-MAD and D3 (294 atoms): 929 s on 16 vCPUs (Intel Xeon).", "r²SCAN+rVV10 potentials and edges of a bulk crystal in our DFT code, 2 runs (5 to 36 atoms): 4 to 17 s each on 16 vCPUs (AMD EPYC).", "HSE06 band edges of a bulk crystal in our DFT code (36 atoms): 12 s on 60 vCPUs (AMD EPYC).", "HSE06 band edges of a bulk crystal in our DFT code (5 atoms): 10 s on 16 vCPUs (AMD EPYC).", "r²SCAN+rVV10 relaxation of a slab in our DFT code, 7 runs (144 to 294 atoms): 94 to 2,263 s each on 16 vCPUs (Intel Xeon).", "r²SCAN+rVV10 single point of a slab in our DFT code, 3 runs (294 atoms): 417 to 464 s each on 60 vCPUs (Intel Xeon).", "r²SCAN+rVV10 single point of a slab in our DFT code, 4 runs (144 to 150 atoms): 88 to 285 s each on 16 vCPUs (Intel Xeon)."]}